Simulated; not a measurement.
{"material": "Ia-3 Y₂O₃(110) on F-43m BeSe(110)", "family": "junctions of semiconductors and insulators", "design": {"substrate": "BeSe", "film": "Y2O3", "fit": 1}, "method": "One abrupt interface between two stoichiometric slabs in vacuum, at 0 K, with the film strained to the substrate. Indices are on the axes of each space group's standard setting. Each crystal was relaxed beforehand in r²SCAN+rVV10 in VASP. The learned potential PET-MAD ranked its faces and endings, and with D3 chose the arrangement, and but for magnetic metals and some other magnets set the film's thinning and inner displacements and each slab's far face, which DFT holds as they are. r²SCAN+rVV10 in our DFT code (PAW, 480 eV, dipole correction) relaxed up to 6 Å on each side of the interface, and the same atoms of each slab alone, for up to three pairs of endings. The values are those of the pair with the highest work of separation less the cost of its two cuts, which is the potential's less what the bare slabs gain in DFT. Band edges are those of the unstrained bulk crystals in HSE06, plus any spin–orbit shift from r²SCAN in VASP, lined up by the atoms' potentials in each slab's middle, and followed to the interface along any field there.", "check_against_measurements": {"summary": "The valence offsets were compared with published measurements on 103 pairs, whatever face was measured, and the conduction offsets on 40, many of them derived from measured gaps. They were 0.91 and 0.93 eV off (root mean square). Half of the valence offsets were within 0.38 eV, but 19 missed by over 1 eV, and the worst by 3.9 eV. Sorted afterwards, those with a face that is said to be made neutral by a partly filled plane, or with a warning of a field, did no better than predicting no change, and those with a gap of over 6 eV were about 1.2 eV off. The work and the dipole are unchecked. About a fifth of the library was added after this comparison: most of its magnets, ordered alloys and semimetals, every crystal of over 24 atoms, and those with Pr, Nd or a noble gas.", "properties": {"valence offset": {"bar": "missed, with a mean error in a change of 0.92 eV, against a bar of 0.35 and 1.76 for predicting no change", "least_change_taken_as_resolved": "0.95 eV"}, "conduction offset": {"bar": "missed, with a mean error in a change of 0.70 eV, against a bar of 0.35 and 1.42 for predicting no change", "least_change_taken_as_resolved": "0.95 eV"}}}, "known_limit": "Our DFT code often warns that a k-mesh, which is shifted off Γ, lacks the crystal's symmetry. For 107 bulk crystals with that warning, the HSE06 gaps were within 0.1 eV of VASP's. Its effect on the slabs is untested.", "warnings": ["Only those faces of Y₂O₃ that have small cells were tried, so it may have one of lower energy.", "Nothing tests whether the two crystals would react, or whether this interface could be grown. Other faces, endings or oxygen contents can give very different values."], "substrate": {"formula": "BeSe", "space_group": "F-43m", "lattice_lengths_A": [5.156, 5.156, 5.156], "face": "(110)", "cells_in_the_ending": 1, "outer_planes_before_relaxing": "BeSe, BeSe at 1.8 Å", "hse06_gap_eV": 3.34, "r2scan_rvv10_gap_without_spin_orbit_coupling_eV": 3.06, "spin_orbit_coupling_included": true, "bare_ionisation_energy_eV": 6.39, "bare_electron_affinity_eV": 3.05}, "film": {"formula": "Y2O3", "space_group": "Ia-3", "lattice_lengths_A": [10.585, 10.585, 10.585], "face": "(110)", "cells_in_the_ending": 1, "outer_planes_before_relaxing": "Y₃O₃, YO₃ at 0.4 Å, YO₃ at 1.9 Å, Y₃O₂ at 2.2 Å", "note": "The lattice lengths are the unstrained crystal's, and the bare levels the strained film's.", "hse06_gap_eV": 5.68, "r2scan_rvv10_gap_without_spin_orbit_coupling_eV": 4.61, "spin_orbit_coupling_included": true, "bare_ionisation_energy_eV": 5.87, "bare_electron_affinity_eV": 0.19}, "fit": "1 cell of Y₂O₃(110) on 4 of BeSe(110), with [1-11] along [1-1-1], in 75.2 Å² and 180 atoms; the film is strained by −2.6% and −2.6% in the plane and +2.4% along its normal", "values": {"valence_offset_eV": -2.64, "conduction_offset_eV": -0.3, "work_of_separation_J_per_m2": 1.86, "shortest_distance_across_A": 1.54, "interface_dipole_eV": -3.16, "alignment": "staggered (type II), with the lower conduction edge in Y₂O₃ and the higher valence edge in BeSe"}, "standard_errors": {}, "definitions": {"valence_offset_eV": "The film's valence edge less the substrate's.", "conduction_offset_eV": "The film's conduction edge less the substrate's.", "work_of_separation_J_per_m2": "The energy to part the interface into two relaxed slabs, with the film still strained.", "shortest_distance_across_A": "The shortest distance between an atom of the substrate and one of the film.", "interface_dipole_eV": "How far joining raises the film's levels against the substrate's, from where a common vacuum level puts them."}, "search": ["the learned potential PET-MAD, with D3's dispersion, relaxed 32 placings of 2 pairs of endings, and has a work of separation of 1.98 J/m² for this one", "BeSe ends, before relaxing and in one cell of its face, in BeSe, BeSe at 1.8 Å", "Y₂O₃ ends, before relaxing and in one cell of its face, in Y₃O₃, YO₃ at 0.4 Å, YO₃ at 1.9 Å, Y₃O₂ at 2.2 Å"], "other_endings": ["in the same DFT with Y₂O₃ ending in YO₃, Y₃O₂ at 0.4 Å, O at 0.6 Å, Y₃O₃ at 2.1 Å, which ranks 0.14 J/m² behind: valence offset −2.31 eV, conduction offset +0.04 eV, dipole −2.64 eV and work of separation 1.73 J/m² (its joined cell's furthest atom, of Be, moved 0.69 Å)"], "bonding": "shortest distance across 1.54 Å (O–Be, the film's atom first); contacts within 1.17 times their covalent radii and 0.7 Å of both atoms' shortest: O–Be 5.3 per nm² at 1.54–1.60 Å, Y–Se 6.7 per nm² at 2.75–3.45 Å", "structure": {"cell_A": [[7.291, 5.156, 0.0], [-7.291, 5.156, 0.0], [0.0, 0.0, 50.4]], "symbols": "Be Se Be Se Be Se Be Se Be Se Be Se Be Se Be Se Be Se Be Se Be Se Be Se Be Se Be Se Be Se Be Se Be Se Be Se Be Se Be Se Be Se Be Se Be Se Be Se Be Se Be Se Be Se Be Se Be Se Be Se Be Se Be Se Be Se Be Se Be Se Be Se Be Se Be Se Be Se Be Se O Y O O Y Y O O Y O Y O O O Y Y O O O Y O Y O O Y Y O O Y O Y O O O Y Y O O O Y O Y O O Y Y O O Y O Y O O O Y Y O O O Y O Y O O Y Y O O Y O Y O O O Y Y O O O Y O Y O O Y Y O O Y O Y O O O Y Y O O O Y", "substrate_atoms": 80, "positions_from_the_learned_potential_A": [[-1.82, 7.36, 7.85], [-3.64, 6.36, 7.3], [-3.64, 5.17, 9.18], [5.47, 3.87, 9.24], [-1.82, 7.73, 11.07], [-3.64, 6.44, 11.04], [-3.65, 5.16, 12.87], [5.47, 3.87, 12.87], [-1.82, 7.73, 14.69], [-3.65, 6.44, 14.69], [-3.65, 5.16, 16.51], [5.47, 3.87, 16.51], [-1.82, 7.73, 18.33], [-3.65, 6.44, 18.33], [-3.66, 5.17, 20.18], [5.47, 3.88, 20.11], [-1.85, 7.7, 21.86], [-3.68, 6.44, 22.03], [-3.59, 5.01, 23.94], [-1.86, 8.94, 23.65], [1.82, 2.21, 7.85], [0.0, 1.21, 7.3], [0.0, 0.01, 9.18], [1.82, 3.87, 9.24], [1.82, 2.57, 11.07], [0.0, 1.28, 11.04], [0.0, 0.0, 12.87], [1.82, 3.87, 12.87], [1.82, 2.58, 14.69], [0.0, 1.29, 14.69], [0.0, 0.0, 16.51], [1.82, 3.87, 16.51], [1.82, 2.58, 18.33], [0.0, 1.29, 18.33], [0.01, 0.02, 20.2], [1.82, 3.87, 20.12], [1.8, 2.62, 21.94], [0.02, 1.26, 22.09], [-0.02, 9.97, 24.12], [1.79, 3.99, 23.67], [1.82, 7.36, 7.85], [0.0, 6.36, 7.3], [0.0, 5.17, 9.18], [-5.47, 3.87, 9.24], [1.82, 7.73, 11.07], [0.0, 6.44, 11.04], [0.0, 5.16, 12.87], [-5.47, 3.87, 12.87], [1.82, 7.73, 14.69], [0.0, 6.44, 14.69], [0.0, 5.16, 16.51], [-5.47, 3.87, 16.51], [1.82, 7.73, 18.33], [0.0, 6.44, 18.33], [0.0, 5.16, 20.16], [-5.47, 3.88, 20.12], [1.84, 7.69, 21.88], [-0.02, 6.46, 21.96], [-0.09, 5.22, 23.9], [1.86, 8.92, 23.7], [-1.82, 2.21, 7.85], [3.65, 6.36, 7.3], [3.65, 5.17, 9.18], [-1.82, 3.87, 9.24], [-1.82, 2.57, 11.07], [3.65, 6.44, 11.04], [3.65, 5.16, 12.87], [-1.82, 3.87, 12.87], [-1.82, 2.58, 14.69], [3.65, 6.44, 14.69], [3.65, 5.16, 16.51], [-1.82, 3.87, 16.51], [-1.82, 2.58, 18.33], [3.65, 6.44, 18.33], [3.64, 5.16, 20.17], [-1.82, 3.88, 20.11], [-1.79, 2.52, 21.85], [3.67, 6.43, 22.0], [3.68, 5.09, 24.0], [-1.8, 3.85, 23.57], [-1.95, 5.91, 43.1], [0.25, 9.84, 42.95], [-5.42, 6.13, 43.05], [1.64, 5.4, 42.92], [-3.67, 4.65, 42.75], [3.61, 4.69, 42.7], [-1.72, 8.93, 42.89], [-2.05, 3.13, 42.54], [-0.33, 4.61, 42.54], [1.78, 8.49, 42.49], [-2.05, 7.25, 41.37], [3.81, 6.06, 41.08], [-0.14, 0.43, 41.05], [3.32, 3.32, 41.08], [1.78, 1.72, 40.95], [1.75, 6.89, 41.01], [0.26, 3.29, 40.79], [-3.59, 5.62, 40.79], [-0.28, 6.05, 40.81], [-1.66, 2.09, 40.67], [1.72, 8.43, 39.36], [3.82, 4.58, 39.26], [-1.71, 8.25, 39.28], [-2.03, 3.6, 39.08], [-0.05, 4.64, 39.02], [-0.04, 9.77, 39.01], [1.92, 5.65, 38.96], [-5.67, 6.15, 38.79], [-3.91, 4.66, 38.77], [5.46, 5.94, 38.68], [1.56, 7.2, 37.37], [0.17, 3.2, 37.26], [3.5, 3.66, 37.25], [-0.36, 5.96, 37.21], [-1.87, 7.56, 37.11], [-1.87, 2.35, 37.1], [-3.38, 5.96, 37.0], [0.05, 8.81, 36.96], [-3.91, 3.19, 36.95], [1.99, 2.04, 36.84], [5.37, 5.95, 35.51], [0.16, 4.66, 35.45], [1.93, 6.14, 35.42], [-5.67, 5.65, 35.26], [3.6, 4.62, 35.19], [-3.7, 4.63, 35.19], [-1.72, 3.59, 35.12], [-2.03, 8.26, 34.95], [-0.26, 9.74, 34.92], [1.82, 3.29, 34.87], [-2.09, 2.05, 33.54], [-3.48, 6.05, 33.43], [-0.15, 5.58, 33.42], [-4.01, 3.28, 33.38], [1.77, 6.84, 33.27], [1.77, 1.74, 33.27], [0.26, 8.44, 33.16], [3.7, 5.58, 33.13], [-0.27, 0.89, 33.11], [-1.66, 7.2, 33.0], [1.72, 3.29, 31.68], [-3.49, 4.59, 31.62], [-1.72, 3.11, 31.59], [-2.02, 8.75, 31.42], [-0.05, 9.78, 31.35], [-0.05, 4.62, 31.35], [-5.37, 5.65, 31.29], [1.62, 6.14, 31.12], [3.39, 4.66, 31.09], [-1.82, 5.95, 31.03], [1.57, 2.03, 29.67], [0.19, 8.35, 29.57], [-3.8, 3.68, 29.57], [-0.35, 0.8, 29.51], [-1.88, 2.38, 29.47], [-1.86, 7.5, 29.45], [3.9, 5.96, 29.35], [0.03, 3.67, 29.31], [3.4, 3.19, 29.29], [2.01, 7.2, 29.19], [-1.91, 5.95, 27.79], [0.21, 9.8, 27.77], [-5.35, 6.05, 27.74], [1.66, 5.67, 27.54], [-3.7, 4.61, 27.49], [3.62, 4.57, 27.54], [-1.66, 8.79, 27.45], [-2.21, 2.96, 27.3], [-0.23, 4.55, 27.32], [1.83, 8.39, 27.15], [-2.07, 7.22, 25.91], [3.76, 5.88, 25.38], [-0.06, 0.29, 25.51], [3.33, 2.99, 26.23], [1.83, 1.72, 25.54], [1.8, 6.85, 25.65], [0.19, 2.89, 26.16], [-3.55, 5.58, 25.37], [-0.18, 5.99, 25.27], [-1.59, 1.92, 25.51]], "relaxed_positions_A": [[-1.82, 7.36, 7.85], [-3.64, 6.36, 7.3], [-3.64, 5.17, 9.18], [5.47, 3.87, 9.24], [-1.82, 7.73, 11.07], [-3.64, 6.44, 11.04], [-3.65, 5.16, 12.87], [5.47, 3.87, 12.87], [-1.82, 7.73, 14.69], [-3.65, 6.44, 14.69], [-3.65, 5.16, 16.51], [5.47, 3.87, 16.51], [-1.82, 7.73, 18.33], [-3.65, 6.44, 18.33], [-3.66, 5.16, 20.18], [5.47, 3.88, 20.13], [-1.85, 7.7, 21.88], [-3.68, 6.44, 22.05], [-3.59, 5.02, 23.95], [-1.85, 8.94, 23.69], [1.82, 2.21, 7.85], [0.0, 1.21, 7.3], [0.0, 0.01, 9.18], [1.82, 3.87, 9.24], [1.82, 2.57, 11.07], [0.0, 1.28, 11.04], [0.0, 0.0, 12.87], [1.82, 3.87, 12.87], [1.82, 2.58, 14.69], [0.0, 1.29, 14.69], [0.0, 0.0, 16.51], [1.82, 3.87, 16.51], [1.82, 2.58, 18.33], [0.0, 1.29, 18.33], [0.01, 0.01, 20.2], [1.82, 3.87, 20.13], [1.81, 2.63, 21.95], [0.03, 1.26, 22.11], [-0.01, 9.97, 24.13], [1.79, 4.0, 23.7], [1.82, 7.36, 7.85], [0.0, 6.36, 7.3], [0.0, 5.17, 9.18], [-5.47, 3.87, 9.24], [1.82, 7.73, 11.07], [0.0, 6.44, 11.04], [0.0, 5.16, 12.87], [-5.47, 3.87, 12.87], [1.82, 7.73, 14.69], [0.0, 6.44, 14.69], [0.0, 5.16, 16.51], [-5.47, 3.87, 16.51], [1.82, 7.73, 18.33], [0.0, 6.44, 18.33], [0.0, 5.15, 20.15], [-5.47, 3.87, 20.13], [1.84, 7.69, 21.88], [-0.02, 6.46, 21.97], [-0.09, 5.24, 23.91], [1.87, 8.92, 23.72], [-1.82, 2.21, 7.85], [3.65, 6.36, 7.3], [3.65, 5.17, 9.18], [-1.82, 3.87, 9.24], [-1.82, 2.57, 11.07], [3.65, 6.44, 11.04], [3.65, 5.16, 12.87], [-1.82, 3.87, 12.87], [-1.82, 2.58, 14.69], [3.65, 6.44, 14.69], [3.65, 5.16, 16.51], [-1.82, 3.87, 16.51], [-1.82, 2.58, 18.33], [3.65, 6.44, 18.33], [3.65, 5.16, 20.17], [-1.82, 3.87, 20.12], [-1.79, 2.53, 21.87], [3.67, 6.43, 22.02], [3.69, 5.1, 24.01], [-1.79, 3.86, 23.6], [-1.95, 5.93, 43.11], [0.25, 9.86, 42.96], [-5.42, 6.15, 43.05], [1.63, 5.42, 42.92], [-3.67, 4.67, 42.76], [3.6, 4.71, 42.7], [-1.73, 8.95, 42.9], [-2.06, 3.15, 42.55], [-0.33, 4.63, 42.55], [1.77, 8.51, 42.5], [-2.05, 7.27, 41.37], [3.8, 6.07, 41.09], [-0.15, 0.45, 41.06], [3.32, 3.34, 41.09], [1.78, 1.74, 40.96], [1.74, 6.91, 41.02], [0.25, 3.31, 40.79], [-3.59, 5.63, 40.8], [-0.29, 6.07, 40.82], [-1.66, 2.1, 40.68], [1.72, 8.45, 39.36], [3.81, 4.6, 39.26], [-1.72, 8.27, 39.29], [-2.03, 3.62, 39.09], [-0.06, 4.66, 39.02], [-0.05, 9.79, 39.01], [1.92, 5.67, 38.97], [-5.67, 6.16, 38.79], [-3.91, 4.68, 38.77], [5.45, 5.96, 38.69], [1.56, 7.21, 37.38], [0.16, 3.21, 37.27], [3.49, 3.68, 37.26], [-0.36, 5.98, 37.22], [-1.88, 7.58, 37.11], [-1.88, 2.37, 37.11], [-3.39, 5.98, 37.01], [0.05, 8.83, 36.97], [-3.92, 3.21, 36.95], [1.98, 2.06, 36.85], [5.37, 5.97, 35.52], [0.15, 4.68, 35.46], [1.92, 6.16, 35.43], [-5.68, 5.67, 35.27], [3.59, 4.64, 35.2], [-3.7, 4.64, 35.2], [-1.73, 3.61, 35.13], [-2.03, 8.28, 34.96], [-0.26, 9.76, 34.93], [1.81, 3.31, 34.87], [-2.09, 2.06, 33.55], [-3.49, 6.07, 33.44], [-0.16, 5.6, 33.42], [-4.01, 3.3, 33.39], [1.77, 6.85, 33.28], [1.76, 1.76, 33.28], [0.25, 8.45, 33.17], [3.69, 5.6, 33.13], [-0.27, 0.91, 33.12], [-1.67, 7.22, 33.01], [1.71, 3.31, 31.68], [-3.49, 4.61, 31.63], [-1.72, 3.12, 31.6], [-2.03, 8.77, 31.43], [-0.06, 9.79, 31.36], [-0.06, 4.64, 31.36], [-5.38, 5.67, 31.29], [1.61, 6.16, 31.12], [3.38, 4.67, 31.1], [-1.83, 5.97, 31.04], [1.56, 2.05, 29.67], [0.19, 8.37, 29.59], [-3.81, 3.69, 29.59], [-0.36, 0.82, 29.53], [-1.89, 2.41, 29.47], [-1.86, 7.52, 29.45], [3.9, 5.98, 29.38], [0.03, 3.69, 29.32], [3.39, 3.22, 29.31], [2.01, 7.22, 29.19], [-1.91, 5.96, 27.82], [0.22, 9.82, 27.77], [-5.34, 6.06, 27.78], [1.65, 5.68, 27.56], [-3.7, 4.62, 27.49], [3.63, 4.6, 27.54], [-1.66, 8.8, 27.47], [-2.22, 2.97, 27.3], [-0.23, 4.57, 27.31], [1.83, 8.39, 27.17], [-2.07, 7.23, 25.93], [3.76, 5.89, 25.41], [-0.03, 0.3, 25.53], [3.33, 2.99, 26.28], [1.83, 1.74, 25.53], [1.79, 6.85, 25.65], [0.2, 2.87, 26.22], [-3.55, 5.6, 25.39], [-0.19, 6.0, 25.3], [-1.58, 1.91, 25.52]], "largest_force_eV_per_A": 0.064}, "run_times": ["structure search with the learned potential PET-MAD and D3 (180 atoms): 481 s on 16 vCPUs (AMD EPYC).", "r²SCAN+rVV10 potentials and edges of a bulk crystal in our DFT code, 2 runs (2 to 40 atoms): 5 to 9 s each on 16 vCPUs (AMD EPYC, Intel Xeon).", "HSE06 band edges of a bulk crystal in our DFT code (2 atoms): 9 s on 16 vCPUs (AMD EPYC).", "HSE06 band edges of a bulk crystal in our DFT code (40 atoms): 12 s on 60 vCPUs (AMD EPYC).", "r²SCAN+rVV10 relaxation of a slab in our DFT code, 5 runs (80 to 180 atoms): 63 to 392 s each on 16 vCPUs (AMD EPYC, Intel Xeon).", "r²SCAN+rVV10 single point of a slab in our DFT code, 5 runs (80 to 180 atoms): 55 to 389 s each on 16 vCPUs (AMD EPYC)."]}